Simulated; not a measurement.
{"formula": "YAg(SO4)2", "space_group": "P2_1/m", "property": "Bader charges", "method": {"name": "r²SCAN, with Bader's analysis of the density", "program": "our DFT code", "known_error": "In our tests on over 100 crystals, our DFT code's and VASP's mean charges of an element differed by 0.01 e in the median, and by about 0.3 e at most, in perchlorates, where our DFT code's match a calculation with all the electrons."}, "notes": ["Sites are numbered by element in the order of the structure's list, and are given only where an element's atoms differ by 0.05 e or more.", "A Bader charge is not an oxidation state: in a salt it's usually smaller, and in an alloy it also counts how the atoms share the space.", "Our own script averages the atoms' charges, and gives any maximum of the density on a bond between two like atoms of a non-metal or metalloid to those atoms.", "The remaining notes are on the crystal's structure and ground state.", "r²SCAN puts Cu's and Ag's filled d levels too high, so such a compound's gap is typically 0.8 to 1.5 eV too narrow, and can close."], "values": {"mean_charges_e": {"Ag": 0.79, "Y": 2.37, "S": 4.09, "O": -1.42}, "charges_of_unlike_sites_e": {"O1": -1.42, "O2": -1.43, "O3": -1.39, "O4": -1.44, "O5": -1.4, "O6": -1.44}, "mean_basin_volumes_Å3": {"Ag": 20.3, "Y": 12.3, "S": 3.4, "O": 15.0}}, "structure": {"cell": {"a": 4.712, "b": 6.862, "c": 9.926, "beta": 95.3}, "sites": [["Ag", "2e", 0.1595, 0.25, 0.36], ["Y", "2e", 0.1576, 0.25, 0.8305], ["S", "2e", 0.631, 0.25, 0.0721], ["S", "2e", 0.6834, 0.25, 0.6061], ["O", "2e", 0.3157, 0.25, 0.0612], ["O", "2e", 0.3839, 0.25, 0.6395], ["O", "2e", 0.6911, 0.25, 0.4602], ["O", "2e", 0.7108, 0.25, 0.9291], ["O", "4f", 0.1623, 0.5803, 0.3263], ["O", "4f", 0.2547, 0.5759, 0.8562]], "relaxed_in": "r²SCAN", "starting_structure": "a guess, made by putting other elements into another crystal's structure, and relaxing or resizing it with learned potentials"}, "ground_state": {"method": "r²SCAN", "program": "our DFT code", "energy_above_hull_meV_per_atom": 0, "magnetic_order": "none"}, "run_times": {"this_property": ["Our DFT code, r²SCAN single point with Bader charges (24 atoms, 120 k-points): 17 s on 16 vCPUs (AMD EPYC)."]}}